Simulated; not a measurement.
{"material": "I4/mcm Mo₅Ge₃(100) on I-42m Zr₃GeO₈(001)", "family": "metals on semiconductors and insulators", "design": {"substrate": "Zr3GeO8", "film": "Mo5Ge3", "fit": 1}, "method": "One abrupt interface between two stoichiometric slabs in vacuum, at 0 K, with the film strained to the substrate. Indices are on the axes of each space group's standard setting. Each crystal was relaxed beforehand in r²SCAN+rVV10 in VASP. The learned potential PET-MAD ranked its faces and endings, and with D3 chose the arrangement, and but for magnetic metals and some other magnets set the film's thinning and inner displacements and each slab's far face, which DFT holds as they are. r²SCAN+rVV10 in our DFT code (PAW, 480 eV, dipole correction) relaxed up to 6 Å on each side of the interface, and the same atoms of each slab alone, for up to three pairs of endings. The values are those of the pair with the highest work of separation less the cost of its two cuts, which is the potential's less what the bare slabs gain in DFT. Band edges are those of the unstrained bulk crystals in HSE06, plus any spin–orbit shift from r²SCAN in VASP, lined up by the atoms' potentials in each slab's middle, and followed to the interface along any field there.", "check_against_measurements": {"summary": "The barriers were compared with published measurements on 249 pairs, whatever face was measured and with a pair's two barriers related by its measured gap, and were 0.45 eV off for electrons and 0.53 for holes (root mean square), with the largest misses on wide gaps. Their differences between two substrates under one metal beat predicting none, though for electrons only narrowly without the gaps of over 5 eV, but those between two metals on one substrate didn't: they were 0.44 eV off against 0.38, though 70% of those measured at 0.2 eV or more had the right sign. The works were compared with those of 62 pairs, mostly from liquid drops on ceramics or glass and then raised by 28% (the median by which the solid metals' calculated surface energies exceed their liquids' measured surface tensions), and were 0.76 J/m² too high on average, most of all on nitrides, SiC and diamond, and their differences were worse than predicting none (1.04 against 0.54 J/m²). The dipole is unchecked. Where two metals' barriers were calculated to differ by 0.65 eV or more, the measured difference was typically a third of that, so a ranking of metals is the calculation's, and may not hold in real contacts. The 25 electron barriers that were calculated at 0.6 eV or less, with 1.5 eV or more for holes, were 0.5 eV too low on average. About a fifth of the library was added after this comparison: most of its magnets, ordered alloys and semimetals, every crystal of over 24 atoms, and those with Pr, Nd or a noble gas. Eleven electron barriers with those metals, seven of them Cr's, were then 0.77 eV off, or 0.43 without Cr on BN, which was 2.2 eV too low. Three more were stopped unfinished.", "properties": {"electron barrier": {"bar": "missed, with an error in a change of substrate of 0.63 eV, against a bar of 0.40 and 1.31 for predicting no change", "least_change_taken_as_resolved": "0.65 eV"}, "hole barrier": {"bar": "missed, with an error in a change of substrate of 0.80 eV, against a bar of 0.40 and 1.71 for predicting no change", "least_change_taken_as_resolved": "0.8 eV"}}, "failed": {"a barrier's change between two metals on one substrate": "an error of 0.44 eV, against a bar of 0.40 and 0.38 for predicting no change", "work of separation": "an error in a change of 1.04 J/m², against a bar of 0.45 and 0.54 for predicting no change"}}, "known_limit": "Against measurements of liquid metals on crystals with a gap, this method's works of separation did worse than predicting no change. They are those of ideal, clean faces, and can be many times the measured ones, above all on diamond, SiC and nitrides. Our DFT code often warns that a k-mesh, which is shifted off Γ, lacks the crystal's symmetry. For 107 bulk crystals with that warning, the HSE06 gaps were within 0.1 eV of VASP's. Its effect on the slabs is untested.", "warnings": ["Nothing tests how far the two crystals would react in time, or whether this interface could be grown. Other faces, endings or oxygen contents can give very different values."], "substrate": {"formula": "Zr3GeO8", "space_group": "I-42m", "lattice_lengths_A": [5.009, 5.009, 10.454], "face": "(001)", "cells_in_the_ending": 1, "outer_planes_before_relaxing": "O₂, Zr₂ at 1.0 Å, O₂ at 1.9 Å, O₂ at 2.6 Å", "on_the_relaxed_bare_face": "each element's outermost atom lies at a depth of 0.0 Å for O, 0.9 Å for Zr and 3.6 Å for Ge", "hse06_gap_eV": 5.72, "r2scan_rvv10_gap_without_spin_orbit_coupling_eV": 4.58, "spin_orbit_coupling_included": true, "bare_ionisation_energy_eV": 8.82, "bare_electron_affinity_eV": 3.1}, "film": {"formula": "Mo5Ge3", "space_group": "I4/mcm", "lattice_lengths_A": [9.832, 9.832, 4.953], "face": "(100)", "cells_in_the_ending": 1, "outer_planes_before_relaxing": "Mo₂, Ge₂ at 1.0 Å, Mo₂ at 1.9 Å, Mo₂Ge₂ at 2.7 Å", "on_the_relaxed_bare_face": "each element's outermost atom lies at a depth of 0.0 Å for Mo and 0.4 Å for Ge", "note": "The lattice lengths are the unstrained crystal's, and the bare levels the strained film's.", "bare_work_function_eV": 4.12}, "fit": "1 cell of Mo₅Ge₃(100) on 2 of Zr₃GeO₈(001), with [001] along [100], in 50.2 Å² and 144 atoms; the film is strained by +1.9% and +1.1% in the plane and −0.6% along its normal", "values": {"electron_barrier_eV": 1.28, "hole_barrier_eV": 4.44, "work_of_separation_J_per_m2": 1.36, "shortest_distance_across_A": 2.04, "interface_dipole_eV": -0.27}, "standard_errors": {"work_of_separation_J_per_m2": 0.03, "electron_barrier_eV": 0.09, "hole_barrier_eV": 0.09, "interface_dipole_eV": 0.17, "shortest_distance_across_A": 0.02}, "definitions": {"electron_barrier_eV": "The substrate's conduction edge less the Fermi level.", "hole_barrier_eV": "The Fermi level less the substrate's valence edge.", "work_of_separation_J_per_m2": "The energy to part the interface into two relaxed slabs, with the film still strained.", "shortest_distance_across_A": "The shortest distance between an atom of the substrate and one of the film.", "interface_dipole_eV": "How far joining raises the film's levels against the substrate's, from where a common vacuum level puts them.", "standard_errors": "Rough allowances for tied endings, a field in a slab, charge in r²SCAN's bands or a semimetal's gap on the k-mesh. They aren't statistical, and leave out the method's own error."}, "search": ["the learned potential PET-MAD, with D3's dispersion, relaxed 32 placings of 2 pairs of endings, and has a work of separation of 1.59 J/m² for this one", "Zr₃GeO₈ ends, before relaxing and in one cell of its face, in O₂, Zr₂ at 1.0 Å, O₂ at 1.9 Å, O₂ at 2.6 Å", "Mo₅Ge₃ ends, before relaxing and in one cell of its face, in Mo₂, Ge₂ at 1.0 Å, Mo₂ at 1.9 Å, Mo₂Ge₂ at 2.7 Å"], "other_endings": ["in the same DFT with Zr₃GeO₈ ending in O₂, ZrGe at 0.9 Å, O₂ at 1.9 Å, O₂ at 2.6 Å, which ranks 0.07 J/m² behind: electron barrier 1.10 eV, hole barrier 4.62 eV, dipole +0.07 eV and work of separation 1.29 J/m², with a bare ionisation energy of 8.66 eV for Zr₃GeO₈ and Mo–O nearest across (its joined cell's furthest atom, of Mo, moved 0.32 Å)", "another pair of endings ties with the first, in this ranking or in the potential's alone, so its values could have come first"], "bonding": "shortest distance across 2.04 Å (Mo–O, the film's atom first); contacts within 1.17 times their covalent radii and 0.7 Å of both atoms' shortest: Mo–O 4.0 per nm² at 2.04 Å", "structure": {"cell_A": [[5.009, 0.0, 0.0], [0.0, 10.018, 0.0], [0.0, 0.0, 50.4]], "symbols": "O O Zr Ge O O O O Zr Zr O O O O Zr Ge O O O O Zr Zr O O O O Zr Ge O O O O Zr Zr O O O O Zr Ge O O O O Zr Zr O O O O Zr Ge O O O O Zr Zr O O O O Zr Ge O O O O Zr Zr O O O O Zr Ge O O O O Zr Zr O O O O Zr Ge O O O O Zr Zr O O Mo Mo Ge Ge Mo Mo Mo Mo Ge Ge Mo Mo Ge Ge Mo Mo Mo Mo Ge Ge Mo Mo Mo Mo Ge Ge Mo Mo Ge Ge Mo Mo Mo Mo Ge Ge Mo Mo Mo Mo Ge Ge Mo Mo Ge Ge Mo Mo", "substrate_atoms": 96, "positions_from_the_learned_potential_A": [[3.66, 3.67, 7.0], [1.33, 1.34, 7.0], [5.0, 0.0, 7.94], [2.5, 2.51, 7.71], [3.58, 1.42, 8.67], [1.42, 3.58, 8.67], [0.96, 0.97, 9.6], [4.04, 4.04, 9.6], [5.01, 2.51, 10.49], [2.5, 0.0, 10.49], [3.48, 1.53, 11.42], [1.53, 3.48, 11.42], [1.07, 1.07, 12.19], [3.94, 3.94, 12.19], [2.5, 2.5, 13.12], [0.0, 0.0, 13.12], [1.07, 3.94, 14.06], [3.94, 1.07, 14.06], [3.49, 3.49, 14.78], [1.52, 1.52, 14.78], [2.5, 0.0, 15.74], [0.0, 2.5, 15.74], [0.99, 4.02, 16.69], [4.02, 0.99, 16.69], [3.57, 3.57, 17.41], [1.44, 1.44, 17.41], [0.0, 0.0, 18.35], [2.5, 2.5, 18.35], [3.57, 1.44, 19.29], [1.44, 3.57, 19.29], [0.99, 0.99, 20.01], [4.02, 4.02, 20.01], [0.0, 2.5, 20.96], [2.5, 0.0, 20.96], [3.49, 1.51, 21.94], [1.51, 3.5, 21.95], [1.07, 1.1, 22.69], [3.93, 3.93, 22.68], [2.52, 2.49, 23.57], [5.01, 10.02, 23.57], [1.07, 3.94, 24.53], [3.91, 1.02, 24.52], [3.51, 3.48, 25.33], [1.52, 1.54, 25.33], [2.5, 10.02, 26.14], [0.09, 2.62, 26.2], [1.16, 3.96, 27.2], [3.92, 1.18, 27.12], [3.66, 8.68, 7.0], [1.33, 6.35, 7.0], [5.0, 5.01, 7.94], [2.5, 7.51, 7.71], [3.58, 6.43, 8.67], [1.42, 8.59, 8.67], [0.96, 5.97, 9.6], [4.04, 9.05, 9.6], [5.01, 7.52, 10.49], [2.5, 5.01, 10.49], [3.48, 6.54, 11.42], [1.53, 8.49, 11.42], [1.07, 6.08, 12.19], [3.94, 8.95, 12.19], [2.5, 7.51, 13.12], [0.0, 5.01, 13.12], [1.07, 8.95, 14.06], [3.94, 6.08, 14.06], [3.49, 8.5, 14.78], [1.52, 6.53, 14.78], [2.5, 5.01, 15.74], [0.0, 7.51, 15.74], [0.99, 9.03, 16.69], [4.02, 5.99, 16.69], [3.57, 8.58, 17.41], [1.44, 6.44, 17.41], [0.0, 5.01, 18.35], [2.5, 7.51, 18.35], [3.57, 6.44, 19.29], [1.44, 8.58, 19.29], [0.99, 5.99, 20.01], [4.02, 9.03, 20.01], [0.0, 7.51, 20.96], [2.5, 5.01, 20.96], [3.5, 6.52, 21.95], [1.51, 8.51, 21.94], [1.08, 6.09, 22.68], [3.94, 8.92, 22.68], [2.49, 7.53, 23.57], [0.0, 5.01, 23.56], [1.1, 8.99, 24.52], [3.95, 6.07, 24.53], [3.48, 8.47, 25.33], [1.5, 6.54, 25.32], [2.51, 5.01, 26.15], [4.92, 7.4, 26.19], [1.07, 8.84, 27.12], [3.84, 6.07, 27.2], [1.23, 0.71, 43.4], [3.74, 9.33, 43.4], [3.74, 1.85, 42.92], [1.24, 8.18, 42.92], [3.74, 7.34, 41.8], [1.23, 2.69, 41.8], [2.49, 0.01, 41.14], [4.99, 0.01, 41.14], [2.49, 5.02, 41.35], [4.99, 5.02, 41.35], [3.74, 2.73, 40.46], [1.23, 7.31, 40.46], [3.74, 8.33, 39.48], [1.24, 1.71, 39.48], [3.74, 5.74, 38.96], [1.24, 4.3, 38.96], [1.23, 9.24, 38.53], [3.74, 0.79, 38.53], [1.23, 6.71, 37.94], [3.74, 3.32, 37.94], [1.23, 2.33, 37.04], [3.74, 7.71, 37.04], [4.99, 5.02, 36.29], [2.49, 5.02, 36.29], [4.99, 0.01, 36.29], [2.49, 0.01, 36.3], [1.23, 7.71, 35.55], [3.74, 2.32, 35.55], [1.23, 3.32, 34.64], [3.74, 6.71, 34.64], [1.23, 0.8, 34.07], [3.74, 9.24, 34.07], [3.74, 4.31, 33.61], [1.23, 5.73, 33.62], [3.74, 1.72, 33.12], [1.24, 8.32, 33.12], [3.74, 7.3, 32.12], [1.23, 2.75, 32.12], [2.49, 0.01, 31.53], [4.99, 0.01, 31.51], [2.49, 5.02, 31.22], [4.99, 5.02, 31.22], [3.73, 2.65, 30.78], [1.24, 7.4, 30.78], [3.75, 8.24, 29.71], [1.24, 1.8, 29.72], [1.25, 9.31, 29.09], [3.73, 0.74, 29.1]], "relaxed_positions_A": [[3.66, 3.67, 7.0], [1.33, 1.34, 7.0], [5.0, 0.0, 7.94], [2.5, 2.51, 7.71], [3.58, 1.42, 8.67], [1.42, 3.58, 8.67], [0.96, 0.97, 9.6], [4.04, 4.04, 9.6], [5.01, 2.51, 10.49], [2.5, 0.0, 10.49], [3.48, 1.53, 11.42], [1.53, 3.48, 11.42], [1.07, 1.07, 12.19], [3.94, 3.94, 12.19], [2.5, 2.5, 13.12], [0.0, 0.0, 13.12], [1.07, 3.94, 14.06], [3.94, 1.07, 14.06], [3.49, 3.49, 14.78], [1.52, 1.52, 14.78], [2.5, 0.0, 15.74], [0.0, 2.5, 15.74], [0.99, 4.02, 16.69], [4.02, 0.99, 16.69], [3.57, 3.57, 17.41], [1.44, 1.44, 17.41], [0.0, 0.0, 18.35], [2.5, 2.5, 18.35], [3.57, 1.44, 19.29], [1.44, 3.57, 19.29], [0.99, 0.99, 20.01], [4.02, 4.02, 20.01], [0.0, 2.5, 20.96], [2.5, 0.0, 20.96], [3.48, 1.53, 21.9], [1.52, 3.5, 21.92], [1.05, 1.1, 22.65], [3.94, 3.93, 22.67], [2.52, 2.49, 23.59], [5.01, 10.02, 23.55], [1.08, 3.95, 24.51], [3.86, 1.01, 24.44], [3.52, 3.47, 25.33], [1.5, 1.57, 25.32], [2.5, 10.02, 26.12], [0.1, 2.64, 26.26], [1.17, 4.0, 27.21], [3.97, 1.12, 27.0], [3.66, 8.68, 7.0], [1.33, 6.35, 7.0], [5.0, 5.01, 7.94], [2.5, 7.51, 7.71], [3.58, 6.43, 8.67], [1.42, 8.59, 8.67], [0.96, 5.97, 9.6], [4.04, 9.05, 9.6], [5.01, 7.52, 10.49], [2.5, 5.01, 10.49], [3.48, 6.54, 11.42], [1.53, 8.49, 11.42], [1.07, 6.08, 12.19], [3.94, 8.95, 12.19], [2.5, 7.51, 13.12], [0.0, 5.01, 13.12], [1.07, 8.95, 14.06], [3.94, 6.08, 14.06], [3.49, 8.5, 14.78], [1.52, 6.53, 14.78], [2.5, 5.01, 15.74], [0.0, 7.51, 15.74], [0.99, 9.03, 16.69], [4.02, 5.99, 16.69], [3.57, 8.58, 17.41], [1.44, 6.44, 17.41], [0.0, 5.01, 18.35], [2.5, 7.51, 18.35], [3.57, 6.44, 19.29], [1.44, 8.58, 19.29], [0.99, 5.99, 20.01], [4.02, 9.03, 20.01], [0.0, 7.51, 20.96], [2.5, 5.01, 20.96], [3.49, 6.52, 21.92], [1.53, 8.49, 21.9], [1.07, 6.09, 22.67], [3.95, 8.92, 22.65], [2.49, 7.52, 23.59], [-0.0, 5.01, 23.58], [1.14, 9.01, 24.44], [3.93, 6.07, 24.51], [3.5, 8.45, 25.32], [1.48, 6.55, 25.33], [2.5, 5.01, 26.17], [4.91, 7.38, 26.26], [1.03, 8.9, 27.0], [3.83, 6.02, 27.21], [1.24, 0.71, 43.25], [3.75, 9.32, 43.25], [3.75, 1.85, 42.77], [1.25, 8.18, 42.77], [3.75, 7.34, 41.65], [1.24, 2.69, 41.66], [2.5, 0.01, 41.0], [5.0, 0.01, 41.0], [2.49, 5.02, 41.2], [5.0, 5.02, 41.2], [3.75, 2.73, 40.31], [1.24, 7.31, 40.31], [3.75, 8.33, 39.34], [1.25, 1.71, 39.34], [3.74, 5.73, 38.81], [1.24, 4.3, 38.82], [1.24, 9.24, 38.38], [3.75, 0.79, 38.38], [1.24, 6.71, 37.8], [3.75, 3.32, 37.8], [1.24, 2.33, 36.89], [3.74, 7.71, 36.89], [5.0, 5.01, 36.15], [2.49, 5.02, 36.15], [5.0, 0.01, 36.15], [2.49, 0.01, 36.15], [1.24, 7.71, 35.4], [3.74, 2.32, 35.4], [1.24, 3.32, 34.5], [3.75, 6.71, 34.5], [1.24, 0.81, 33.93], [3.75, 9.22, 33.93], [3.74, 4.28, 33.5], [1.24, 5.75, 33.5], [3.74, 1.68, 32.96], [1.24, 8.35, 32.96], [3.74, 7.32, 32.0], [1.25, 2.72, 32.0], [2.49, 0.01, 31.32], [5.0, 0.01, 31.32], [2.49, 5.02, 31.05], [5.0, 5.02, 31.07], [3.74, 2.67, 30.65], [1.25, 7.37, 30.65], [3.74, 8.24, 29.54], [1.25, 1.79, 29.53], [1.24, 9.21, 29.01], [3.75, 0.82, 29.01]], "largest_force_eV_per_A": 0.051}, "run_times": ["structure search with the learned potential PET-MAD and D3 (144 atoms): 502 s on 16 vCPUs (AMD EPYC).", "r²SCAN+rVV10 potentials and edges of a bulk crystal in our DFT code (12 atoms): 9 s on 16 vCPUs (Intel Xeon).", "HSE06 band edges of a bulk crystal in our DFT code (12 atoms): 13 s on 16 vCPUs (AMD EPYC).", "r²SCAN+rVV10 relaxation of a slab in our DFT code, 5 runs (48 to 144 atoms): 154 to 1,675 s each on 16 vCPUs (Intel Xeon).", "r²SCAN+rVV10 single point of a slab in our DFT code, 2 runs (144 atoms): 226 to 231 s each on 60 vCPUs (AMD EPYC, Intel Xeon).", "r²SCAN+rVV10 single point of a slab in our DFT code, 3 runs (48 to 96 atoms): 44 to 162 s each on 16 vCPUs (Intel Xeon)."]}